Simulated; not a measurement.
{"formula": "Ra2InZrO6", "space_group": "Fm-3m", "property": "magnetic ground state among collinear orders", "method": {"name": "r²SCAN", "program": "dft", "known_error": "On oxides and halides that come out as metals without a U in our tests, it told rightly whether a magnet has a net moment or is an antiferromagnet in 25 of 44, and gave moments to 32 of 38 that have no magnetic order."}, "notes": ["The moments are spins alone, and a site's is that within a sphere whose radius is about 0.4 of its atom's shortest bond.", "The values with spin–orbit coupling rest on a further run, with no atom moved and the spins started along c. All the others leave it out.", "Nearly all the compounds of Ra from which the hull is built are copies of like elements' compounds, so a missing competing phase is likelier than usual.", "r²SCAN can give a metal moments that are too large, or that the real one lacks, and can choose the wrong order."], "caution": "Some of these results are doubtful; see the notes after them.", "structure": {"cell": {"a": 8.541}, "sites": [["Ra", "8c", 0.25, 0.25, 0.25], ["In", "4a", 0, 0, 0], ["Zr", "4b", 0.5, 0.5, 0.5], ["O", "24e", 0.2544, 0, 0]], "relaxed_in": "r²SCAN", "starting_structure": "a guess, made by putting other elements into another crystal's structure, with its cell estimated from like compounds, by learned potentials and a fit to DFT's volumes"}, "values": {"magnetic_order": "ferromagnetic", "kind_of_order_is_decided_in_this_method": true, "net_moment_μB_per_formula_unit": 1.0, "magnetisation_T": 0.075, "site_moments_μB": {"O": 0.17}, "spin_polarisation_at_fermi_level_percent": -100, "whole_band_gap_of_the_insulating_spin_eV": 5.33, "with_spin_orbit": {"sizes_of_spin_moments_μB": {"O": 0.17}, "net_spin_moment_μB_per_formula_unit": 0.99}, "without_it_on_the_same_k_points": {"sizes_of_spin_moments_μB": {"O": 0.17}, "net_spin_moment_μB_per_formula_unit": 1.0}, "list_of_orders": [{"order": "parallel spins", "energy_meV_per_magnetic_atom": 0}, {"order": "no moments", "energy_meV_per_magnetic_atom": 9.0}]}, "ground_state": {"method": "r²SCAN", "program": "dft", "energy_above_hull_meV_per_atom": 54}, "notes_on_the_results": {"notes": ["By their coarse meshes of k-points, the list's energies can be several meV off.", "The polarisation is averaged over about 0.1 eV, and is negative since it favours the minority spin.", "This is the lowest state found from eight collinear starts. The list's distances and energies, per O, are from rougher runs with fewer k-points, on the structure relaxed from parallel spins. With the full k-points, and relaxed only where that promised a gain, the best other state lies 8.2 meV per O higher.", "It is a half-metal, with its gap in the majority spin. The crystal's carriers and moments are those of holes in its anions' p bands. A functional without exact exchange spreads such holes too far, and so can a hybrid on the same symmetric structure. A real crystal would probably trap them, on single anions or in bonds between two, and not be a magnetic metal."]}}